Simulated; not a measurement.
{"material": "P6₃/mmc Ti(0001) on R-3 TiNb₃O₆(10-11)", "family": "metals on semiconductors and insulators", "design": {"substrate": "TiNb3O6", "film": "Ti", "fit": 1}, "method": "One abrupt interface between two stoichiometric slabs in vacuum, at 0 K, with the film strained to the substrate. Each crystal was relaxed beforehand in r²SCAN+rVV10 in VASP. The learned potential PET-MAD ranked its faces and endings, and with D3 chose the arrangement, and but for a ferromagnet set the film's thinning and inner displacements and each slab's far face, which DFT holds as they are. r²SCAN+rVV10 in our DFT code (PAW, 480 eV, dipole correction) relaxed up to 6 Å on each side of the interface, and the same atoms of each slab alone, for up to three pairs of endings. The values are those of the pair with the highest work of separation less what its two cuts cost in the potential. Band edges are those of the unstrained bulk crystals in HSE06, plus any spin–orbit shift from r²SCAN in VASP, lined up by the atoms' potentials in each slab's middle, and followed to the interface along any field there.", "check_against_measurements": {"summary": "The barriers were compared with published measurements on 249 pairs, whatever face was measured and with a pair's two barriers related by its measured gap, and were 0.45 eV off for electrons and 0.53 for holes (root mean square), with the largest misses on wide gaps. Their differences between two substrates under one metal beat predicting none, though for electrons only narrowly without the gaps of over 5 eV, but those between two metals on one substrate didn't: they were 0.44 eV off against 0.38, though 70% of those measured at 0.2 eV or more had the right sign. The works were compared with those of 62 pairs, mostly from liquid drops on ceramics or glass and then raised by 28% (the median by which the solid metals' calculated surface energies exceed their liquids' measured surface tensions), and were 0.76 J/m² too high on average, most of all on nitrides, SiC and diamond, and their differences were worse than predicting none (1.04 against 0.54 J/m²). The dipole is unchecked. Where two metals' barriers were calculated to differ by 0.65 eV or more, the measured difference was typically a third of that, so a ranking of metals is the calculation's, and may not hold in real contacts. The 25 electron barriers that were calculated at 0.6 eV or less, with 1.5 eV or more for holes, were 0.5 eV too low on average. About a fifth of the library was added after this comparison: most of its magnets, ordered alloys and semimetals, every crystal of over 24 atoms, and those with Pr, Nd or a noble gas. Eleven electron barriers with those metals, seven of them Cr's, were then 0.77 eV off, or 0.43 without Cr on BN, which was 2.2 eV too low. Three more were stopped unfinished.", "properties": {"electron barrier": {"bar": "missed, with an error in a change of substrate of 0.63 eV, against a bar of 0.40 and 1.31 for predicting no change", "least_change_taken_as_resolved": "0.65 eV"}, "hole barrier": {"bar": "missed, with an error in a change of substrate of 0.80 eV, against a bar of 0.40 and 1.71 for predicting no change", "least_change_taken_as_resolved": "0.8 eV"}}, "failed": {"a barrier's change between two metals on one substrate": "an error of 0.44 eV, against a bar of 0.40 and 0.38 for predicting no change", "work of separation": "an error in a change of 1.04 J/m², against a bar of 0.45 and 0.54 for predicting no change"}}, "known_limit": "Against measurements of liquid metals on crystals with a gap, this method's works of separation did worse than predicting no change. They are those of ideal, clean faces, and can be many times the measured ones, above all on diamond, SiC and nitrides.", "warnings": ["Nothing tests whether the two crystals would react, or whether this interface could be grown. Other faces, endings or oxygen contents can give very different values."], "caution": "Some of these results are doubtful; see the notes after them.", "substrate": {"formula": "TiNb3O6", "space_group": "R-3", "lattice_lengths_A": [7.904, 7.904, 14.392], "face": "(10-11)", "cells_in_the_ending": 1, "outer_planes_before_relaxing": "O, O at 0.5 Å, TiNbO at 0.9 Å, O₂ at 1.5 Å", "hse06_gap_eV": 1.35, "spin_orbit_coupling_included": true, "bare_ionisation_energy_eV": 4.94, "bare_electron_affinity_eV": 3.59}, "film": {"formula": "Ti", "space_group": "P6_3/mmc", "lattice_lengths_A": [2.93, 2.93, 4.638], "face": "(0001)", "cells_in_the_ending": 1, "outer_planes_before_relaxing": "Ti, Ti at 2.3 Å", "bare_work_function_eV": 4.61}, "fit": "11 cells of Ti(0001) on 2 of TiNb₃O₆(10-11), with [5-4-10] along [1-210], in 84.0 Å² and 215 atoms; the film is strained by +4.1% and −1.4% in the plane and −1.2% along its normal", "values": {"electron_barrier_eV": 0.44, "hole_barrier_eV": 0.91, "work_of_separation_J_per_m2": 2.76, "shortest_distance_across_A": 1.93, "interface_dipole_eV": 0.59}, "standard_errors": {"electron_barrier_eV": 0.2, "hole_barrier_eV": 0.2}, "definitions": {"electron_barrier_eV": "The substrate's conduction edge less the Fermi level.", "hole_barrier_eV": "The Fermi level less the substrate's valence edge.", "work_of_separation_J_per_m2": "The energy to part the interface into two relaxed slabs, with the film still strained.", "shortest_distance_across_A": "The shortest distance between an atom of the substrate and one of the film.", "interface_dipole_eV": "How far joining raises the film's levels against the substrate's, from where a common vacuum level puts them.", "standard_errors": "Rough allowances for tied endings, a field in a slab or charge in r²SCAN's bands. They aren't statistical, and leave out the method's own error."}, "search": ["the learned potential PET-MAD, with D3's dispersion, relaxed 32 placings, and has a work of separation of 3.25 J/m² for this one", "TiNb₃O₆ ends, before relaxing and in one cell of its face, in O, O at 0.5 Å, TiNbO at 0.9 Å, O₂ at 1.5 Å", "Ti ends, before relaxing and in one cell of its face, in Ti, Ti at 2.3 Å"], "other_endings": [], "bonding": "shortest distance across 1.93 Å (Ti–O, the film's atom first); contacts within 1.17 times their covalent radii and 0.7 Å of both atoms' shortest: Ti–O 20.2 per nm² at 1.93–2.27 Å, Ti–Ti 3.6 per nm² at 2.63–2.77 Å, Ti–Nb 2.4 per nm² at 2.66–2.76 Å", "structure": {"cell_A": [[-4.718, 6.342, 0.0], [-8.525, -6.342, 0.0], [0.0, 0.0, 48.0]], "symbols": "O O Nb Ti O O O Nb Nb O O Nb Nb O O O Ti Nb O O O O Nb Ti O O O Nb Nb O O Nb Nb O O O Ti Nb O O O O Nb Ti O O O Nb Nb O O Nb Nb O O O Ti Nb O O O O Nb Ti O O O Nb Nb O O Nb Nb O O O Ti Nb O O O O Nb Ti O O O Nb Nb O O Nb Nb O O O Ti Nb O O O O Nb Ti O O O Nb Nb O O Nb Nb O O O Ti Nb O O O O Nb Ti O O O Nb Nb O O Nb Nb O O O Ti Nb O O O O Nb Ti O O O Nb Nb O O Nb Nb O O O Ti Nb O O Ti Ti Ti Ti Ti Ti Ti Ti Ti Ti Ti Ti Ti Ti Ti Ti Ti Ti Ti Ti Ti Ti Ti Ti Ti Ti Ti Ti Ti Ti Ti Ti Ti Ti Ti Ti Ti Ti Ti Ti Ti Ti Ti Ti Ti Ti Ti Ti Ti Ti Ti Ti Ti Ti Ti", "substrate_atoms": 160, "positions_from_the_learned_potential_A": [[-5.0, 0.92, 7.07], [-2.25, 2.26, 7.51], [-4.32, 2.57, 7.83], [-9.92, -2.55, 8.27], [-8.12, -3.0, 8.07], [-3.4, 4.38, 8.44], [-9.66, -0.67, 8.54], [-4.96, 0.12, 8.84], [-2.41, 1.13, 9.29], [-8.78, -5.76, 9.44], [-10.08, -3.31, 9.98], [-7.93, -3.88, 10.03], [-3.57, 3.52, 10.42], [-7.36, -2.05, 10.73], [-11.69, -0.72, 10.91], [-2.18, 0.36, 11.23], [-7.05, -0.32, 11.36], [-4.1, 1.01, 11.47], [-6.15, 1.51, 11.85], [-3.41, 2.82, 12.32], [-6.93, -0.67, 13.2], [-4.18, 0.65, 13.67], [-6.24, 1.14, 14.02], [-3.28, 2.49, 14.16], [-1.52, 1.82, 14.25], [-5.3, 2.89, 14.6], [-11.52, -2.11, 14.79], [-4.93, 5.0, 15.12], [-10.91, -0.3, 15.5], [-8.78, -0.86, 15.64], [-3.47, 1.6, 16.06], [-1.34, 1.04, 16.2], [-5.42, 2.08, 16.58], [-9.25, -3.49, 16.91], [-5.05, 4.19, 17.1], [-10.72, -1.08, 17.45], [-8.97, -1.75, 17.54], [-12.63, -0.4, 17.68], [-1.44, 0.09, 18.03], [-5.32, 1.41, 18.5], [-8.84, -2.08, 19.38], [-4.18, 5.58, 19.85], [-8.14, -0.27, 20.21], [-5.18, 1.07, 20.34], [-3.43, 0.41, 20.43], [-9.1, -4.87, 20.79], [-4.9, 2.82, 20.97], [-8.74, -2.75, 21.3], [-4.29, 4.62, 21.69], [-10.68, -2.28, 21.82], [-5.37, 0.18, 22.24], [-9.87, -0.38, 22.38], [-0.7, 0.66, 22.76], [-2.63, 1.43, 23.09], [-8.86, -3.57, 23.28], [-4.1, 3.84, 23.64], [-10.88, -3.17, 23.72], [-7.91, -1.82, 23.86], [-9.97, -1.33, 24.21], [-7.22, -0.01, 24.68], [-2.22, 2.84, 25.56], [-8.0, -2.17, 26.06], [-10.07, -1.68, 26.36], [-7.12, -0.31, 26.52], [-11.98, -1.0, 26.57], [-2.49, 0.11, 26.9], [-8.69, -4.92, 27.24], [-2.09, 2.21, 27.48], [-8.12, -3.06, 27.89], [-4.11, 2.66, 27.87], [-7.31, -1.17, 28.46], [-11.84, -1.8, 28.48], [-9.29, -0.71, 28.86], [-4.49, 0.06, 29.37], [-2.05, 1.33, 29.55], [-7.86, -3.65, 30.01], [-4.11, 1.89, 29.78], [-9.88, -3.1, 30.13], [-3.6, 3.78, 30.46], [-8.8, -1.23, 30.88], [-11.62, 0.92, 7.07], [-8.87, 2.26, 7.51], [-6.23, -3.78, 7.83], [-8.01, 3.79, 8.27], [-6.22, 3.34, 8.07], [-5.31, -1.96, 8.44], [-3.04, -0.67, 8.54], [-11.58, 0.12, 8.84], [-9.03, 1.13, 9.29], [-6.88, 0.59, 9.44], [-8.18, 3.03, 9.98], [-6.03, 2.46, 10.03], [-5.47, -2.82, 10.42], [-5.46, 4.29, 10.73], [-5.07, -0.72, 10.91], [-8.81, 0.36, 11.23], [-0.43, -0.32, 11.36], [-10.73, 1.01, 11.47], [-8.05, -4.83, 11.85], [-5.32, -3.52, 12.32], [-5.03, 5.67, 13.2], [-10.81, 0.65, 13.67], [-8.14, -5.2, 14.02], [-9.9, 2.49, 14.16], [-8.15, 1.82, 14.25], [-7.2, -3.45, 14.6], [-4.9, -2.11, 14.79], [-6.83, -1.34, 15.12], [-4.29, -0.3, 15.5], [-2.16, -0.86, 15.64], [-10.09, 1.6, 16.06], [-7.96, 1.04, 16.2], [-7.32, -4.27, 16.58], [-7.35, 2.85, 16.91], [-6.95, -2.15, 17.1], [-4.1, -1.08, 17.45], [-7.07, 4.59, 17.54], [-6.01, -0.4, 17.68], [-8.06, 0.09, 18.03], [-7.22, -4.93, 18.5], [-6.93, 4.26, 19.38], [-6.09, -0.77, 19.85], [-1.52, -0.27, 20.21], [-11.8, 1.07, 20.34], [-10.05, 0.41, 20.43], [-7.2, 1.48, 20.79], [-6.8, -3.53, 20.97], [-6.83, 3.59, 21.3], [-6.19, -1.72, 21.69], [-4.06, -2.28, 21.82], [-12.0, 0.18, 22.24], [-3.24, -0.38, 22.38], [-7.32, 0.66, 22.76], [-9.25, 1.43, 23.09], [-6.95, 2.77, 23.28], [-6.01, -2.5, 23.64], [-8.97, 3.18, 23.72], [-6.01, 4.52, 23.86], [-3.35, -1.33, 24.21], [-0.6, -0.01, 24.68], [-8.84, 2.84, 25.56], [-6.11, 4.16, 26.05], [-3.44, -1.68, 26.36], [-0.47, -0.3, 26.51], [-5.36, -0.98, 26.6], [-9.17, 0.11, 26.93], [-6.87, 1.41, 27.21], [-8.78, 2.22, 27.49], [-6.25, 3.22, 27.88], [-6.01, -3.6, 28.02], [-5.39, 5.1, 28.41], [-5.16, -1.71, 28.53], [-2.6, -0.69, 28.81], [-11.33, -0.02, 29.41], [-8.88, 1.35, 29.56], [-6.09, 2.37, 29.88], [-10.88, 1.75, 29.81], [-7.99, 3.22, 30.11], [-5.23, -2.11, 30.7], [-2.39, -1.19, 30.83], [-3.99, 2.72, 40.93], [-5.66, 2.92, 38.78], [-4.05, 2.71, 36.45], [-5.53, 2.75, 34.37], [-3.69, 2.81, 32.23], [-12.25, -0.74, 40.93], [-5.39, 5.8, 38.78], [-12.31, -0.75, 36.45], [-5.12, 6.04, 33.94], [-11.97, -0.69, 31.42], [-1.5, 0.99, 40.93], [-3.17, 1.19, 38.78], [-1.56, 0.98, 36.45], [-3.15, 0.91, 34.1], [-1.68, 0.72, 31.58], [-9.5, 0.41, 40.93], [-11.16, 0.61, 38.78], [-9.56, 0.4, 36.45], [-10.83, 0.63, 33.85], [-9.0, 0.66, 31.64], [-7.27, -4.2, 40.93], [-8.94, -4.0, 38.78], [-7.33, -4.21, 36.45], [-9.29, -4.04, 34.22], [-7.7, -4.31, 32.01], [-9.76, -2.47, 40.93], [-11.43, -2.27, 38.78], [-9.82, -2.48, 36.45], [-11.61, -2.1, 34.34], [-9.71, -1.97, 32.54], [-6.75, 1.56, 40.93], [-8.41, 1.76, 38.78], [-6.8, 1.56, 36.45], [-8.13, 1.8, 34.17], [-6.22, 1.58, 31.78], [-4.52, -3.05, 40.93], [-6.18, -2.85, 38.78], [-4.58, -3.05, 36.45], [-6.63, -2.84, 34.19], [-4.9, -3.21, 32.42], [-7.01, -1.32, 40.93], [-8.67, -1.12, 38.78], [-7.07, -1.33, 36.45], [-8.53, -0.87, 34.32], [-6.94, -1.45, 31.61], [-6.48, 4.44, 40.93], [-3.43, -1.7, 38.78], [-6.54, 4.44, 36.45], [-3.57, -1.69, 34.3], [-6.44, 4.28, 32.44], [-4.26, -0.17, 40.93], [-5.92, 0.03, 38.78], [-4.31, -0.17, 36.45], [-5.83, -0.14, 33.97], [-4.22, -0.44, 31.58]], "relaxed_positions_A": [[-5.0, 0.92, 7.07], [-2.25, 2.26, 7.51], [-4.32, 2.57, 7.83], [-9.92, -2.55, 8.27], [-8.12, -3.0, 8.07], [-3.4, 4.38, 8.44], [-9.66, -0.67, 8.54], [-4.96, 0.12, 8.84], [-2.41, 1.13, 9.29], [-8.78, -5.76, 9.44], [-10.08, -3.31, 9.98], [-7.93, -3.88, 10.03], [-3.57, 3.52, 10.42], [-7.36, -2.05, 10.73], [-11.69, -0.72, 10.91], [-2.18, 0.36, 11.23], [-7.05, -0.32, 11.36], [-4.1, 1.01, 11.47], [-6.15, 1.51, 11.85], [-3.41, 2.82, 12.32], [-6.93, -0.67, 13.2], [-4.18, 0.65, 13.67], [-6.24, 1.14, 14.02], [-3.28, 2.49, 14.16], [-1.52, 1.82, 14.25], [-5.3, 2.89, 14.6], [-11.52, -2.11, 14.79], [-4.93, 5.0, 15.12], [-10.91, -0.3, 15.5], [-8.78, -0.86, 15.64], [-3.47, 1.6, 16.06], [-1.34, 1.04, 16.2], [-5.42, 2.08, 16.58], [-9.25, -3.49, 16.91], [-5.05, 4.19, 17.1], [-10.72, -1.08, 17.45], [-8.97, -1.75, 17.54], [-12.63, -0.4, 17.68], [-1.44, 0.09, 18.03], [-5.32, 1.41, 18.5], [-8.84, -2.08, 19.38], [-4.18, 5.58, 19.85], [-8.14, -0.27, 20.21], [-5.18, 1.07, 20.34], [-3.43, 0.41, 20.43], [-9.1, -4.87, 20.79], [-4.9, 2.82, 20.97], [-8.74, -2.75, 21.3], [-4.29, 4.62, 21.69], [-10.68, -2.28, 21.82], [-5.37, 0.18, 22.24], [-9.87, -0.38, 22.38], [-0.7, 0.66, 22.76], [-2.63, 1.43, 23.09], [-8.86, -3.57, 23.28], [-4.1, 3.84, 23.64], [-10.88, -3.17, 23.72], [-7.91, -1.82, 23.86], [-9.97, -1.33, 24.21], [-7.22, -0.01, 24.68], [-2.22, 2.84, 25.56], [-8.01, -2.17, 26.06], [-10.05, -1.68, 26.38], [-7.1, -0.31, 26.52], [-11.95, -0.98, 26.56], [-2.5, 0.11, 26.87], [-8.7, -4.91, 27.19], [-2.12, 2.2, 27.48], [-8.11, -3.09, 27.9], [-4.12, 2.69, 27.86], [-7.3, -1.18, 28.41], [-11.84, -1.79, 28.5], [-9.28, -0.71, 28.95], [-4.52, 0.07, 29.33], [-2.12, 1.36, 29.53], [-7.91, -3.79, 29.96], [-4.2, 1.87, 29.76], [-9.85, -3.12, 30.11], [-3.58, 3.69, 30.42], [-8.49, -1.31, 30.85], [-11.62, 0.92, 7.07], [-8.87, 2.26, 7.51], [-6.23, -3.78, 7.83], [-8.01, 3.79, 8.27], [-6.22, 3.34, 8.07], [-5.31, -1.96, 8.44], [-3.04, -0.67, 8.54], [-11.58, 0.12, 8.84], [-9.03, 1.13, 9.29], [-6.88, 0.59, 9.44], [-8.18, 3.03, 9.98], [-6.03, 2.46, 10.03], [-5.47, -2.82, 10.42], [-5.46, 4.29, 10.73], [-5.07, -0.72, 10.91], [-8.81, 0.36, 11.23], [-0.43, -0.32, 11.36], [-10.73, 1.01, 11.47], [-8.05, -4.83, 11.85], [-5.32, -3.52, 12.32], [-5.03, 5.67, 13.2], [-10.81, 0.65, 13.67], [-8.14, -5.2, 14.02], [-9.9, 2.49, 14.16], [-8.15, 1.82, 14.25], [-7.2, -3.45, 14.6], [-4.9, -2.11, 14.79], [-6.83, -1.34, 15.12], [-4.29, -0.3, 15.5], [-2.16, -0.86, 15.64], [-10.09, 1.6, 16.06], [-7.96, 1.04, 16.2], [-7.32, -4.27, 16.58], [-7.35, 2.85, 16.91], [-6.95, -2.15, 17.1], [-4.1, -1.08, 17.45], [-7.07, 4.59, 17.54], [-6.01, -0.4, 17.68], [-8.06, 0.09, 18.03], [-7.22, -4.93, 18.5], [-6.93, 4.26, 19.38], [-6.09, -0.77, 19.85], [-1.52, -0.27, 20.21], [-11.8, 1.07, 20.34], [-10.05, 0.41, 20.43], [-7.2, 1.48, 20.79], [-6.8, -3.53, 20.97], [-6.83, 3.59, 21.3], [-6.19, -1.72, 21.69], [-4.06, -2.28, 21.82], [-12.0, 0.18, 22.24], [-3.24, -0.38, 22.38], [-7.32, 0.66, 22.76], [-9.25, 1.43, 23.09], [-6.95, 2.77, 23.28], [-6.01, -2.5, 23.64], [-8.97, 3.18, 23.72], [-6.01, 4.52, 23.86], [-3.35, -1.33, 24.21], [-0.6, -0.01, 24.68], [-8.84, 2.84, 25.56], [-6.11, 4.16, 26.04], [-3.44, -1.68, 26.36], [-0.44, -0.3, 26.5], [-5.35, -0.96, 26.6], [-9.15, 0.09, 26.99], [-6.85, 1.42, 27.19], [-8.78, 2.21, 27.49], [-6.24, 3.24, 27.88], [-6.01, -3.63, 27.98], [-5.39, 5.14, 28.39], [-5.19, -1.73, 28.53], [-2.62, -0.67, 28.78], [-11.34, 0.05, 29.3], [-8.77, 1.33, 29.52], [-6.11, 2.47, 29.94], [-10.8, 1.8, 29.87], [-8.03, 3.25, 30.08], [-5.32, -2.16, 30.66], [-2.37, -1.16, 30.76], [-3.9, 2.65, 40.93], [-5.56, 2.85, 38.79], [-3.95, 2.64, 36.46], [-5.52, 2.83, 34.34], [-3.65, 2.79, 32.23], [-12.16, -0.81, 40.93], [-5.3, 5.73, 38.79], [-12.21, -0.82, 36.46], [-4.98, 6.06, 33.83], [-11.74, -0.73, 31.26], [-1.4, 0.92, 40.93], [-3.07, 1.12, 38.79], [-1.46, 0.91, 36.46], [-3.1, 0.94, 34.16], [-1.76, 0.73, 31.61], [-9.4, 0.34, 40.93], [-11.07, 0.54, 38.79], [-9.46, 0.34, 36.46], [-10.77, 0.61, 33.8], [-8.89, 0.67, 31.53], [-7.18, -4.27, 40.93], [-8.84, -4.07, 38.79], [-7.23, -4.27, 36.46], [-9.23, -4.04, 34.11], [-7.69, -4.38, 31.95], [-9.67, -2.54, 40.93], [-11.33, -2.34, 38.79], [-9.72, -2.55, 36.46], [-11.46, -2.15, 34.36], [-9.66, -1.86, 32.44], [-6.65, 1.5, 40.93], [-8.31, 1.7, 38.79], [-6.7, 1.49, 36.46], [-8.12, 1.68, 34.16], [-6.22, 1.65, 31.83], [-4.42, -3.12, 40.93], [-6.09, -2.92, 38.79], [-4.48, -3.12, 36.46], [-6.46, -2.93, 34.22], [-4.84, -3.26, 32.37], [-6.91, -1.39, 40.93], [-8.58, -1.19, 38.79], [-6.97, -1.39, 36.46], [-8.48, -1.03, 34.37], [-6.82, -1.35, 31.84], [-6.39, 4.38, 40.93], [-3.33, -1.76, 38.79], [-6.44, 4.37, 36.46], [-3.49, -1.7, 34.23], [-6.34, 4.32, 32.32], [-4.16, -0.23, 40.93], [-5.82, -0.03, 38.79], [-4.21, -0.24, 36.46], [-5.74, -0.05, 34.09], [-4.23, -0.43, 31.53]], "largest_force_eV_per_A": 0.059}, "notes_on_the_results": {"warnings": ["The Fermi level has reached r²SCAN's own conduction band, whose carriers hold it back, so the barriers are less sure. The edges are read just behind the relaxed atoms."]}, "run_times": ["structure search with the learned potential PET-MAD and D3 (215 atoms): 460 s on 16 vCPUs (AMD EPYC).", "r²SCAN+rVV10 potentials and edges of a bulk crystal in our DFT code (20 atoms): 7 s on 16 vCPUs (AMD EPYC).", "HSE06 band edges of a bulk crystal in our DFT code (20 atoms): 40 s on 60 vCPUs (AMD EPYC).", "r²SCAN+rVV10 relaxation of a slab in our DFT code, 3 runs (55 to 215 atoms): 65 to 1,746 s each on 16 vCPUs (AMD EPYC, Intel Xeon).", "r²SCAN+rVV10 single point of a slab in our DFT code (215 atoms): 721 s on 60 vCPUs (AMD EPYC).", "r²SCAN+rVV10 single point of a slab in our DFT code, 2 runs (55 to 160 atoms): 101 to 202 s each on 16 vCPUs (Intel Xeon)."]}